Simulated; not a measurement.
{"reaction": "Si(OCH3)3(CH2CH2CH3) + HOSiH2OSiH2OH → Si(OCH3)2(CH2CH2CH3)(OSiH2OSiH2OH) + CH3OH", "site": "HOSiH2OSiH2OH stands for a pair of neighbouring silanols. The surface is silica.", "what": "Exchange. It was sought as a relay, in which the first OH binds to the molecule's centre and gives its H to the second OH, which gives its own to the ligand.", "about": "In area-selective deposition, unwanted growth often starts at a few sites or flaws of the surface that should stay bare. This is one first reaction at such a site, of a precursor, a fragment of one, an inhibitor, a co-reactant or a by-product. The second reactant is a small molecule that stands for one site of a surface, and its other groups only cap the bonds that would go on into the solid. It's free in the gas, so it lacks the solid's stiffness, crowding and neighbouring sites, and a cap that bends round and binds can set a value or a trend. Each molecule is taken as a monomer, though some dimerise, as many of Al's do. The entropies and rates are those of two free molecules, so they don't give a chance of sticking to a surface. The reaction was listed by rule, so the same pair may react faster in another way, and its molecules may never have been made. A complex may be held by a cap, and needn't be the lowest. Formulas show which atoms were joined at the start, and no multiple bonds.", "method": {"program": "PySCF 2.15.1, in Gaussian basis sets with density fitting. Elements beyond Kr have scalar-relativistic core potentials, and lighter ones no relativity.", "search": "The learned potential OrbMol-v2 searched each molecule's shapes, conformers and spins. It sought the path from random guesses with the bonds half made, and by drawing the free molecules together, and followed each saddle down on both sides. Isomers of one complex are taken to interconvert freely.", "structures": "The lowest few forms of each molecule and the lowest path's saddles were relaxed in ωB97X-D3(BJ), in def2-TZVP with def2-SVP on C and H. So were that path's intermediates, and the reactants' complex and the deepest one where the potential binds them by over 34 kJ/mol, in one whole spin. That functional also gave the harmonic vibrations (by finite differences), the dipoles, the Mayer bond orders and the Hirshfeld charges, whose free atoms are spherical, spin-restricted Hartree–Fock ones.", "energies": "Single points on those structures in def2-TZVPD, with no counterpoise correction. ωB97M-V is the main method, and each molecule has the spin that is lowest in it. Open shells are unrestricted, and so is a singlet saddle, pair's complex or molecule with a partly filled d shell, where ωB97X-D3(BJ) finds that lower. Those states were tested for stability only in that functional, from which the others start. The d⁰ molecules of Cr, Ru and Os were tested too, unless a doubt says otherwise, but are taken as open shells only where all four functionals prefer that by 8 kJ/mol or more, since exact exchange favours it. Other singlet molecules are restricted and untested. r²SCAN has no exact exchange, and usually puts barriers too low. Spin–orbit coupling is left out, but for the levels of free O, OH and halogen atoms, which are from separate first-order PBE0 runs in our DFT code.", "thermal_terms": "Ideal gases at 1 bar, of rigid rotors with unscaled harmonic vibrations, each in one conformer. The entropy of modes under about 100 cm⁻¹ is damped by Grimme's formula. All the methods share these terms.", "rates": "Transition-state theory from the free reactants over each saddle, with Eckart's tunnelling. That is in series with their meeting, as hard spheres 5 Å across, and with the products' parting, by detailed balance with such a meeting (or for a single product, with its falling apart at kT/h). They're forward rates, in the limit of high pressure, with any complex in a steady state. An error of 10 kJ/mol changes one eightfold at 300 °C. The shared entropies' error can be tenfold too, and isn't in the spread."}, "known_errors": ["Against measurements on small molecules, ωB97M-V missed three of our five marks. Its reaction enthalpies are off by 7 kJ/mol on average (8%) in 27 cases with no transition metal, which passed, and by 20 (24%) in 14 with one, which missed. Its 16 rates of abstraction are off threefold on average, which passed. Its 12 other rates are off twentyfold, and their changes between like cases by 106%, which missed. The worst are its only two of transition metals: Ti(NMe2)4 with NH3 is ten million times too slow, for no known reason, and Fe(CO)4 with H2, which changes spin, 20,000 times too fast. Its 20 activation energies are off by 7 kJ/mol (42%), which missed. In that order CCSD(T), which lacks that Ti case, is off by 6%, 16%, elevenfold, eightfold and 21%. Four more cases have no calculated rate. Nearly all the rates are of silanes and germanes, and none is of Mo, W, Ru, Rh or Ir, nor of an exchange between centres, a silylation, an addition to an oxo or a transfer of O.", "In 47 random cases with a rate, most of them small, a separate search from other random starts gave one over ten times higher in 1 (2%), by 300,000 times, and over ten times lower in 2.", "DFT refines only the potential's lowest saddle for a stage, unless that fails. ", "No site's model was checked against a measurement on a surface. So a small difference between two sites may be chance."], "molecules": {"Si(OCH3)3(CH2CH2CH3)": {"spin": "singlet", "reacting_bonds": ["Si–O 1.64 Å, order 1.21"], "charges_e": ["Si +0.51"], "dipole_D": 1.36, "symmetry_number": 1}, "HOSiH2OSiH2OH": {"spin": "singlet", "reacting_bonds": ["H–O 0.97 Å, order 0.93", "H–O 0.96 Å, order 0.94"], "dipole_D": 2.44, "symmetry_number": 1}, "Si(OCH3)2(CH2CH2CH3)(OSiH2OSiH2OH)": {"spin": "singlet", "reacting_bonds": ["Si–O 1.62 Å, order 1.17", "H–O 0.98 Å, order 0.91"], "charges_e": ["Si +0.53"], "dipole_D": 2.82, "symmetry_number": 1}, "CH3OH": {"spin": "singlet", "reacting_bonds": ["H–O 0.96 Å, order 0.98"], "dipole_D": 1.78, "symmetry_number": 1}}, "reaction_enthalpy_at_298_K_kJ_mol": {"ωB97M-V": -43.8, "PW6B95-D3(BJ)": -45.0, "PBE0-D3(BJ)": -47.2, "r²SCAN-D4": -44.8, "range": "3.4 kJ/mol, 8% of their mean size", "signs": "agree"}, "of_which_zero_point_kJ_mol": 3.5, "reaction_entropy_at_298_K_J_mol_K": -41.5, "ωB97M-V_reaction_free_energy_at_1_bar_kJ_mol": {"100 °C": -28.3, "200 °C": -23.9, "300 °C": -19.4, "400 °C": -14.8}, "paths": [{"whole_spin": "singlet", "tries": 224, "path": "The lowest found. A lower one may exist.", "stages": [{"saddle_between": "the reactants' complex and the products' complex, by descents on the potential, whose saddle is like this one", "imaginary_mode_cm-1": "1018i", "enthalpy_over_the_free_reactants_at_298_K_kJ_mol": {"ωB97M-V": 69.0, "PW6B95-D3(BJ)": 71.2, "PBE0-D3(BJ)": 60.4, "r²SCAN-D4": 53.7, "range": "17.5 kJ/mol, 28% of their mean size", "signs": "agree"}, "of_which_zero_point_kJ_mol": 0.0, "entropy_at_298_K_J_mol_K": -260.9, "parting": ["Si–O 1.81 Å, order 0.74", "H–O 1.19 Å, order 0.49", "H–O 1.33 Å, order 0.39"], "forming": ["Si–O 1.87 Å, order 0.69", "H–O 1.11 Å, order 0.62", "H–O 1.23 Å, order 0.48"], "charge_on_the_first_reactants_atoms_e": 0.12, "structure_Å": "C 0.00 0.00 0.00; H -0.96 0.35 0.41; H -0.21 -0.52 -0.95; H 0.61 0.89 -0.24; C 0.72 -0.92 0.99; H 1.68 -1.24 0.55; H 0.97 -0.34 1.89; C -0.10 -2.16 1.38; H 0.43 -2.69 2.19; H -1.06 -1.84 1.82; Si -0.38 -3.44 0.04; O -0.28 -5.14 0.64; C -1.33 -5.92 1.22; H -0.88 -6.85 1.59; H -1.80 -5.37 2.04; H -2.09 -6.14 0.45; O -2.06 -3.63 0.08; C -2.93 -2.53 -0.02; H -3.38 -2.30 0.96; H -2.43 -1.62 -0.38; H -3.75 -2.76 -0.72; O -0.22 -3.04 -1.59; C -1.21 -3.05 -2.59; H -0.75 -3.40 -3.53; H -1.61 -2.04 -2.75; H -2.05 -3.73 -2.34; O 2.03 -5.56 1.22; H 0.73 -5.49 0.95; Si 3.14 -6.25 0.22; H 4.47 -6.30 0.85; H 2.70 -7.62 -0.17; O 3.22 -5.29 -1.12; Si 2.02 -4.26 -1.60; H 1.05 -5.10 -2.34; H 2.60 -3.18 -2.42; O 1.46 -3.69 -0.13; H 1.88 -4.46 0.68"}], "lowest_complexes_found": [{"what": "the products' complex", "enthalpy_over_the_free_reactants_at_298_K_kJ_mol": {"ωB97M-V": -78.9, "PW6B95-D3(BJ)": -78.1, "PBE0-D3(BJ)": -84.6, "r²SCAN-D4": -82.0, "range": "6.5 kJ/mol, 8% of their mean size", "signs": "agree"}, "entropy_at_298_K_J_mol_K": -197.5, "parting": ["Si–O 3.84 Å, order 0.00", "H–O 3.80 Å, order 0.00", "H–O 3.17 Å, order 0.00"], "forming": ["Si–O 1.62 Å, order 1.15", "H–O 0.98 Å, order 0.94", "H–O 0.98 Å, order 0.88"], "charge_on_the_first_reactants_atoms_e": 0.17}, {"what": "the reactants' complex", "enthalpy_over_the_free_reactants_at_298_K_kJ_mol": {"ωB97M-V": -57.2, "PW6B95-D3(BJ)": -53.0, "PBE0-D3(BJ)": -61.3, "r²SCAN-D4": -60.7, "range": "8.3 kJ/mol, 14% of their mean size", "signs": "agree"}, "entropy_at_298_K_J_mol_K": -190.6, "parting": ["Si–O 1.66 Å, order 1.06", "H–O 0.97 Å, order 0.92", "H–O 0.98 Å, order 0.91"], "forming": ["Si–O 3.99 Å, order 0.00", "H–O 1.80 Å, order 0.04", "H–O 4.05 Å, order 0.00"], "charge_on_the_first_reactants_atoms_e": 0.2}]}], "rates": {"°C": [100, 200, 300, 400], "log10_rate_constant_cm3_per_molecule_and_s": {"ωB97M-V": [-29.3, -27.2, -25.7, -24.6], "PW6B95-D3(BJ)": [-29.6, -27.4, -25.9, -24.8], "PBE0-D3(BJ)": [-28.1, -26.2, -24.9, -23.9], "r²SCAN-D4": [-27.2, -25.5, -24.3, -23.4], "range": [2.4, 1.9, 1.6, 1.4]}, "ωB97M-V_log10_chance_per_collision": [-19.8, -17.6, -16.2, -15.2], "ωB97M-V_limited_at_300_°C_by": "a saddle", "ωB97M-V_tunnelling_factor_at_the_highest_saddle": [2.1, 1.5, 1.3, 1.2]}, "doubts": ["Only paths on which the neighbouring OH passes the proton on were sought here, and the direct one may be lower."], "run_times": ["search over shapes, conformers and spins, with the learned potential OrbMol-v2, 2 runs (26 to 31 atoms): 118 to 209 s each on 16 vCPUs (AMD EPYC).", "ωB97X-D3(BJ) relaxations and vibrations, and single points in four functionals, in PySCF, 2 runs (11 to 26 atoms): 267 to 1,726 s each on 8 vCPUs (AMD EPYC).", "search over shapes, conformers and spins, with the learned potential OrbMol-v2, 2 runs (6 to 11 atoms): 12 to 36 s each on 4 vCPUs (AMD EPYC, Intel Xeon).", "ωB97X-D3(BJ) relaxations and vibrations, and single points in four functionals, in PySCF (31 atoms): 4,039 s on 16 vCPUs (Intel Xeon).", "ωB97X-D3(BJ) relaxations and vibrations, and single points in four functionals, in PySCF (6 atoms): 31 s on 4 vCPUs (AMD EPYC).", "search for a reaction's path, with the learned potential OrbMol-v2, 2 runs (37 atoms): 2,046 to 2,107 s each on 16 vCPUs (AMD EPYC).", "ωB97X-D3(BJ) saddle search and vibrations, and single points in four functionals, in PySCF (37 atoms): 5,564 s on 32 vCPUs (AMD EPYC).", "ωB97X-D3(BJ) relaxation of a complex, its vibrations, and single points in four functionals, in PySCF, 2 runs (37 atoms): 4,887 to 5,611 s each on 32 vCPUs (AMD EPYC, Intel Xeon)."]}